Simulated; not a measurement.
{"material": "Fm-3m Co₂MnSn(110) on Pnma LaYO₃(100)", "family": "metals on semiconductors and insulators", "design": {"substrate": "LaYO3", "film": "Co2MnSn", "fit": 1}, "method": "One abrupt interface between two stoichiometric slabs in vacuum, at 0 K, with the film strained to the substrate. Indices are on the axes of each space group's standard setting. Each crystal was relaxed beforehand in r²SCAN+rVV10 in VASP. The learned potential PET-MAD ranked its faces and endings, and with D3 chose the arrangement, and but for magnetic metals and some other magnets set the film's thinning and inner displacements and each slab's far face, which DFT holds as they are. r²SCAN+rVV10 in our DFT code (PAW, 480 eV, dipole correction) relaxed up to 6 Å on each side of the interface, and the same atoms of each slab alone, for up to three pairs of endings. The values are those of the pair with the highest work of separation less the cost of its two cuts, which is the potential's less what the bare slabs gain in DFT. Band edges are those of the unstrained bulk crystals in HSE06, plus any spin–orbit shift from r²SCAN in VASP, lined up by the atoms' potentials in each slab's middle, and followed to the interface along any field there.", "check_against_measurements": {"summary": "The barriers were compared with published measurements on 249 pairs, whatever face was measured and with a pair's two barriers related by its measured gap, and were 0.45 eV off for electrons and 0.53 for holes (root mean square), with the largest misses on wide gaps. Their differences between two substrates under one metal beat predicting none, though for electrons only narrowly without the gaps of over 5 eV, but those between two metals on one substrate didn't: they were 0.44 eV off against 0.38, though 70% of those measured at 0.2 eV or more had the right sign. The works were compared with those of 62 pairs, mostly from liquid drops on ceramics or glass and then raised by 28% (the median by which the solid metals' calculated surface energies exceed their liquids' measured surface tensions), and were 0.76 J/m² too high on average, most of all on nitrides, SiC and diamond, and their differences were worse than predicting none (1.04 against 0.54 J/m²). The dipole is unchecked. Where two metals' barriers were calculated to differ by 0.65 eV or more, the measured difference was typically a third of that, so a ranking of metals is the calculation's, and may not hold in real contacts. The 25 electron barriers that were calculated at 0.6 eV or less, with 1.5 eV or more for holes, were 0.5 eV too low on average. About a fifth of the library was added after this comparison: most of its magnets, ordered alloys and semimetals, every crystal of over 24 atoms, and those with Pr, Nd or a noble gas. Eleven electron barriers with those metals, seven of them Cr's, were then 0.77 eV off, or 0.43 without Cr on BN, which was 2.2 eV too low. Three more were stopped unfinished.", "properties": {"electron barrier": {"bar": "missed, with an error in a change of substrate of 0.63 eV, against a bar of 0.40 and 1.31 for predicting no change", "least_change_taken_as_resolved": "0.65 eV"}, "hole barrier": {"bar": "missed, with an error in a change of substrate of 0.80 eV, against a bar of 0.40 and 1.71 for predicting no change", "least_change_taken_as_resolved": "0.8 eV"}}, "failed": {"a barrier's change between two metals on one substrate": "an error of 0.44 eV, against a bar of 0.40 and 0.38 for predicting no change", "work of separation": "an error in a change of 1.04 J/m², against a bar of 0.45 and 0.54 for predicting no change"}}, "known_limit": "Against measurements of liquid metals on crystals with a gap, this method's works of separation did worse than predicting no change. They are those of ideal, clean faces, and can be many times the measured ones, above all on diamond, SiC and nitrides.", "warnings": ["r²SCAN often makes a magnetic metal's moments too large, as it may Co₂MnSn's.", "Nothing tests how far the two crystals would react in time, or whether this interface could be grown. Other faces, endings or oxygen contents can give very different values."], "substrate": {"formula": "LaYO3", "space_group": "Pnma", "lattice_lengths_A": [6.075, 8.487, 5.868], "face": "(100)", "cells_in_the_ending": 1, "outer_planes_before_relaxing": "O₂, LaO at 0.8 Å, Y₂ at 1.2 Å, LaO at 1.5 Å", "on_the_relaxed_bare_face": "each element's outermost atom lies at a depth of 0.0 Å for O, 0.6 Å for La and 0.8 Å for Y", "hse06_gap_eV": 6.36, "r2scan_rvv10_gap_without_spin_orbit_coupling_eV": 4.99, "spin_orbit_coupling_included": true, "bare_ionisation_energy_eV": 6.52, "bare_electron_affinity_eV": 0.16}, "film": {"formula": "Co2MnSn", "space_group": "Fm-3m", "lattice_lengths_A": [5.935, 5.935, 5.935], "face": "(110)", "cells_in_the_ending": 1, "outer_planes_before_relaxing": "Co₂MnSn, Co₂MnSn at 2.1 Å", "on_the_relaxed_bare_face": "each element's outermost atom lies at a depth of 0.0 Å for Sn, 0.1 Å for Co and 0.2 Å for Mn", "note": "The lattice lengths are the unstrained crystal's, and the bare levels the strained film's.", "bare_work_function_eV": 4.55}, "fit": "2 cells of Co₂MnSn(110) on 1 of LaYO₃(100), with [001] along [001], in 49.8 Å² and 108 atoms; the film is strained by +1.1% and −1.1% in the plane and +0.0% along its normal", "values": {"electron_barrier_eV": 3.0, "hole_barrier_eV": 3.35, "work_of_separation_J_per_m2": 1.34, "shortest_distance_across_A": 1.95, "interface_dipole_eV": 1.38}, "standard_errors": {}, "definitions": {"electron_barrier_eV": "The substrate's conduction edge less the Fermi level.", "hole_barrier_eV": "The Fermi level less the substrate's valence edge.", "work_of_separation_J_per_m2": "The energy to part the interface into two relaxed slabs, with the film still strained.", "shortest_distance_across_A": "The shortest distance between an atom of the substrate and one of the film.", "interface_dipole_eV": "How far joining raises the film's levels against the substrate's, from where a common vacuum level puts them."}, "search": ["the learned potential PET-MAD, with D3's dispersion, relaxed 32 placings, and has a work of separation of 1.94 J/m² for this one", "LaYO₃ ends, before relaxing and in one cell of its face, in O₂, LaO at 0.8 Å, Y₂ at 1.2 Å, LaO at 1.5 Å", "Co₂MnSn ends, before relaxing and in one cell of its face, in Co₂MnSn, Co₂MnSn at 2.1 Å", "the potential has no spin, and was given Ni in place of Co and Cr in place of Mn", "in the search, magnetic Co₂MnSn kept its bulk's structure throughout"], "other_endings": [], "bonding": "shortest distance across 1.95 Å (Mn–O, the film's atom first); contacts within 1.17 times their covalent radii and 0.7 Å of both atoms' shortest: Mn–O 4.0 per nm² at 1.95–1.96 Å, Co–La 4.0 per nm² at 2.89–3.36 Å, Sn–Y 4.0 per nm² at 3.27 Å, Co–Y 2.0 per nm² at 3.70 Å", "magnetism": ["bulk Co₂MnSn is ferromagnetic, with 1.0 µB on Co and 3.4 µB on Mn and 5.2 µB for each formula unit, which came lowest from 10 collinear starts in VASP's r²SCAN before it was relaxed, by 96 meV for each magnetic atom; longer and non-collinear orders weren't tried, and the real crystal's may differ", "in our DFT code's spheres, which differ from VASP's, its magnetic atoms nearest the interface have 1.2 to 1.6 µB on Co and 3.1 µB on Mn, against 1.6 µB on Co and 3.6 µB on Mn at the bare face; inside the slab they have 1.1 µB on Co and 3.4 µB on Mn", "with spins started as in the bulk, the joined cell has 68.8 µB, and its parts 70.0"], "moments_of_the_structures_atoms_bohr_magnetons": [0.0, 0.0, 0.0, -0.0, -0.0, -0.0, 0.0, 0.0, 0.0, 0.0, 0.0, 0.0, 0.0, -0.0, -0.0, -0.0, 0.0, 0.0, 0.0, 0.0, 0.0, 0.0, 0.0, 0.0, 0.0, 0.0, 0.0, 0.0, 0.0, 0.0, 0.0, 0.0, 0.0, 0.0, 0.0, 0.0, 0.0, 0.0, 0.0, 0.0, 0.0, 0.0, 0.0, 0.0, 0.0, 0.0, 0.0, 0.0, 0.0, 0.0, 0.0, 0.0, 0.01, 0.01, 0.0, 0.0, -0.0, 0.01, 0.05, 0.05, 1.59, 1.59, 3.74, -0.06, 1.13, 1.13, 3.4, -0.05, 1.08, 1.08, 3.36, -0.06, 1.07, 1.09, 3.39, -0.06, 1.09, 1.12, 3.42, -0.05, 1.19, 1.63, 3.12, -0.04, 1.59, 1.59, 3.74, -0.06, 1.13, 1.13, 3.4, -0.05, 1.08, 1.08, 3.36, -0.06, 1.05, 1.07, 3.39, -0.06, 1.09, 1.11, 3.42, -0.05, 1.59, 1.45, 3.13, -0.04], "structure": {"cell_A": [[5.868, 0.0, 0.0], [0.0, 8.487, 0.0], [0.0, 0.0, 43.2]], "symbols": "O O O La Y Y La O O O O O O La Y Y La O O O O O O La Y Y La O O O O O O La Y Y La O O O O O O La Y Y La O O O O O O La Y Y La O O O Co Co Mn Sn Co Co Mn Sn Co Co Mn Sn Co Co Mn Sn Co Co Mn Sn Co Co Mn Sn Co Co Mn Sn Co Co Mn Sn Co Co Mn Sn Co Co Mn Sn Co Co Mn Sn Co Co Mn Sn", "substrate_atoms": 60, "positions_from_the_learned_potential_A": [[5.12, 4.11, 6.94], [5.12, 0.13, 6.94], [2.28, 2.12, 7.41], [5.82, 6.36, 7.59], [3.1, 0.1, 7.8], [3.1, 4.14, 7.8], [0.06, 2.12, 7.89], [3.57, 6.36, 8.01], [1.27, 4.88, 8.96], [1.27, 7.86, 8.96], [4.01, 3.69, 9.67], [4.01, 0.55, 9.67], [0.77, 2.12, 10.35], [2.8, 6.37, 10.43], [0.03, 0.01, 10.75], [0.03, 4.23, 10.75], [3.02, 2.12, 11.11], [5.15, 6.37, 11.05], [1.81, 4.83, 11.96], [1.81, 7.9, 11.96], [4.74, 3.66, 12.64], [4.74, 0.59, 12.64], [2.17, 2.12, 13.45], [0.09, 6.37, 13.51], [2.93, 0.0, 13.82], [2.93, 4.24, 13.82], [5.77, 2.12, 14.12], [3.7, 6.37, 14.18], [1.13, 4.83, 14.99], [1.13, 7.9, 14.99], [4.06, 3.66, 15.68], [4.06, 0.59, 15.68], [0.76, 2.12, 16.49], [2.84, 6.37, 16.55], [0.0, 0.0, 16.85], [0.0, 4.24, 16.85], [3.03, 2.12, 17.16], [5.1, 6.37, 17.22], [1.81, 4.83, 18.03], [1.81, 7.9, 18.03], [4.74, 3.66, 18.71], [4.74, 0.59, 18.71], [2.22, 2.12, 19.56], [0.07, 6.34, 19.61], [2.95, 8.46, 19.87], [2.95, 4.23, 19.89], [5.79, 2.14, 20.17], [3.67, 6.36, 20.28], [1.11, 4.75, 21.04], [1.12, 7.91, 21.05], [4.09, 3.65, 21.75], [4.03, 0.52, 21.81], [0.63, 2.11, 22.47], [2.92, 6.37, 22.72], [0.03, 8.46, 22.83], [0.02, 4.31, 22.86], [2.86, 2.12, 23.12], [5.16, 6.36, 22.86], [2.0, 4.39, 23.92], [1.98, 8.3, 23.93], [0.36, 8.45, 36.26], [3.3, 8.45, 36.26], [4.76, 2.08, 36.26], [1.83, 2.08, 36.26], [3.3, 2.08, 34.16], [0.36, 2.08, 34.16], [1.83, 8.45, 34.16], [4.76, 8.45, 34.16], [0.36, 8.45, 32.06], [3.3, 8.45, 32.06], [4.76, 2.08, 32.06], [1.83, 2.08, 32.06], [3.3, 2.08, 29.97], [0.36, 2.08, 29.97], [1.83, 8.45, 29.97], [4.76, 8.45, 29.97], [0.36, 8.45, 27.87], [3.3, 8.45, 27.87], [4.76, 2.08, 27.87], [1.83, 2.08, 27.87], [3.3, 2.08, 25.77], [0.36, 2.08, 25.77], [1.83, 8.45, 25.77], [4.76, 8.45, 25.77], [0.36, 4.2, 36.26], [3.3, 4.2, 36.26], [4.76, 6.33, 36.26], [1.83, 6.33, 36.26], [3.3, 6.33, 34.16], [0.36, 6.33, 34.16], [1.83, 4.2, 34.16], [4.76, 4.2, 34.16], [0.36, 4.2, 32.06], [3.3, 4.2, 32.06], [4.76, 6.33, 32.06], [1.83, 6.33, 32.06], [3.3, 6.33, 29.97], [0.36, 6.33, 29.97], [1.83, 4.2, 29.97], [4.76, 4.2, 29.97], [0.36, 4.2, 27.87], [3.3, 4.2, 27.87], [4.76, 6.33, 27.87], [1.83, 6.33, 27.87], [3.3, 6.33, 25.77], [0.36, 6.33, 25.77], [1.83, 4.2, 25.77], [4.76, 4.2, 25.77]], "relaxed_positions_A": [[5.12, 4.11, 6.94], [5.12, 0.13, 6.94], [2.28, 2.12, 7.41], [5.82, 6.36, 7.59], [3.1, 0.1, 7.8], [3.1, 4.14, 7.8], [0.06, 2.12, 7.89], [3.57, 6.36, 8.01], [1.27, 4.88, 8.96], [1.27, 7.86, 8.96], [4.01, 3.69, 9.67], [4.01, 0.55, 9.67], [0.77, 2.12, 10.35], [2.8, 6.37, 10.43], [0.03, 0.01, 10.75], [0.03, 4.23, 10.75], [3.02, 2.12, 11.11], [5.15, 6.37, 11.05], [1.81, 4.83, 11.96], [1.81, 7.9, 11.96], [4.74, 3.66, 12.64], [4.74, 0.59, 12.64], [2.17, 2.12, 13.45], [0.09, 6.37, 13.51], [2.93, 0.0, 13.82], [2.93, 4.24, 13.82], [5.77, 2.12, 14.12], [3.7, 6.37, 14.18], [1.13, 4.83, 14.99], [1.13, 7.9, 14.99], [4.06, 3.66, 15.68], [4.06, 0.59, 15.68], [0.76, 2.12, 16.49], [2.84, 6.37, 16.55], [0.0, 0.0, 16.85], [0.0, 4.24, 16.85], [3.03, 2.12, 17.16], [5.1, 6.37, 17.22], [1.81, 4.83, 18.03], [1.81, 7.9, 18.03], [4.74, 3.66, 18.71], [4.74, 0.59, 18.71], [2.18, 2.12, 19.56], [0.07, 6.36, 19.62], [2.94, 8.49, 19.88], [2.94, 4.23, 19.88], [5.76, 2.12, 20.21], [3.64, 6.36, 20.22], [1.12, 4.77, 21.04], [1.12, 7.94, 21.05], [4.1, 3.65, 21.75], [4.09, 0.57, 21.75], [0.65, 2.12, 22.58], [2.91, 6.37, 22.6], [0.04, 8.42, 22.88], [0.04, 4.3, 22.88], [2.88, 2.12, 23.17], [5.17, 6.36, 22.87], [2.04, 4.5, 23.89], [2.04, 8.23, 23.89], [0.35, 8.46, 36.43], [3.29, 8.46, 36.43], [4.75, 2.1, 36.43], [1.82, 2.1, 36.43], [3.29, 2.1, 34.33], [0.35, 2.1, 34.33], [1.82, 8.46, 34.33], [4.75, 8.46, 34.33], [0.35, 8.46, 32.23], [3.29, 8.46, 32.23], [4.75, 2.1, 32.23], [1.82, 2.1, 32.23], [3.29, 2.1, 30.14], [0.35, 2.1, 30.14], [1.82, 8.46, 30.14], [4.75, 8.46, 30.12], [0.37, 8.46, 28.02], [3.26, 8.47, 28.01], [4.77, 2.1, 28.06], [1.8, 2.1, 28.03], [3.33, 2.1, 26.02], [0.36, 2.1, 25.86], [1.82, 8.45, 25.82], [4.76, 8.47, 25.94], [0.35, 4.22, 36.43], [3.29, 4.22, 36.43], [4.75, 6.34, 36.43], [1.82, 6.34, 36.43], [3.29, 6.34, 34.33], [0.35, 6.34, 34.33], [1.82, 4.22, 34.33], [4.75, 4.22, 34.33], [0.35, 4.22, 32.23], [3.29, 4.22, 32.23], [4.75, 6.34, 32.23], [1.82, 6.34, 32.23], [3.29, 6.34, 30.14], [0.34, 6.34, 30.14], [1.82, 4.22, 30.14], [4.75, 4.22, 30.12], [0.37, 4.22, 28.02], [3.27, 4.22, 28.01], [4.75, 6.34, 28.03], [1.8, 6.34, 28.05], [3.25, 6.34, 25.94], [0.33, 6.35, 25.95], [1.82, 4.25, 25.82], [4.76, 4.22, 25.94]], "largest_force_eV_per_A": 0.043}, "run_times": ["structure search with the learned potential PET-MAD and D3 (108 atoms): 174 s on 16 vCPUs (AMD EPYC).", "r²SCAN+rVV10 potentials and edges of a bulk crystal in our DFT code (20 atoms): 8 s on 16 vCPUs (AMD EPYC).", "HSE06 band edges of a bulk crystal in our DFT code (20 atoms): 29 s on 60 vCPUs (AMD EPYC).", "r²SCAN+rVV10 relaxation of a slab in our DFT code, 3 runs (48 to 108 atoms): 90 to 2,391 s each on 16 vCPUs (Intel Xeon).", "r²SCAN+rVV10 single point of a slab in our DFT code (108 atoms): 208 s on 60 vCPUs (AMD EPYC).", "r²SCAN+rVV10 single point of a slab in our DFT code, 2 runs (48 to 60 atoms): 105 to 215 s each on 16 vCPUs (Intel Xeon)."]}